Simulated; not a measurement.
{"material": "P6₃/mmc V₂GaC(10-10) on F-43m InAs(110)", "family": "metals on semiconductors and insulators", "design": {"substrate": "InAs", "film": "V2GaC", "fit": 1}, "method": "One abrupt interface between two stoichiometric slabs in vacuum, at 0 K, with the film strained to the substrate. Indices are on the axes of each space group's standard setting. Each crystal was relaxed beforehand in r²SCAN+rVV10 in VASP. The learned potential PET-MAD ranked its faces and endings, and with D3 chose the arrangement, and but for magnetic metals and some other magnets set the film's thinning and inner displacements and each slab's far face, which DFT holds as they are. r²SCAN+rVV10 in our DFT code (PAW, 480 eV, dipole correction) relaxed up to 6 Å on each side of the interface, and the same atoms of each slab alone, for up to three pairs of endings. The values are those of the pair with the highest work of separation less the cost of its two cuts, which is the potential's less what the bare slabs gain in DFT. Band edges are those of the unstrained bulk crystals in HSE06, plus any spin–orbit shift from r²SCAN in VASP, lined up by the atoms' potentials in each slab's middle, and followed to the interface along any field there.", "check_against_measurements": {"summary": "The barriers were compared with published measurements on 249 pairs, whatever face was measured and with a pair's two barriers related by its measured gap, and were 0.45 eV off for electrons and 0.53 for holes (root mean square), with the largest misses on wide gaps. Their differences between two substrates under one metal beat predicting none, though for electrons only narrowly without the gaps of over 5 eV, but those between two metals on one substrate didn't: they were 0.44 eV off against 0.38, though 70% of those measured at 0.2 eV or more had the right sign. The works were compared with those of 62 pairs, mostly from liquid drops on ceramics or glass and then raised by 28% (the median by which the solid metals' calculated surface energies exceed their liquids' measured surface tensions), and were 0.76 J/m² too high on average, most of all on nitrides, SiC and diamond, and their differences were worse than predicting none (1.04 against 0.54 J/m²). The dipole is unchecked. Where two metals' barriers were calculated to differ by 0.65 eV or more, the measured difference was typically a third of that, so a ranking of metals is the calculation's, and may not hold in real contacts. The 25 electron barriers that were calculated at 0.6 eV or less, with 1.5 eV or more for holes, were 0.5 eV too low on average. About a fifth of the library was added after this comparison: most of its magnets, ordered alloys and semimetals, every crystal of over 24 atoms, and those with Pr, Nd or a noble gas. Eleven electron barriers with those metals, seven of them Cr's, were then 0.77 eV off, or 0.43 without Cr on BN, which was 2.2 eV too low. Three more were stopped unfinished.", "properties": {"electron barrier": {"bar": "missed, with an error in a change of substrate of 0.63 eV, against a bar of 0.40 and 1.31 for predicting no change", "least_change_taken_as_resolved": "0.65 eV"}, "hole barrier": {"bar": "missed, with an error in a change of substrate of 0.80 eV, against a bar of 0.40 and 1.71 for predicting no change", "least_change_taken_as_resolved": "0.8 eV"}}, "failed": {"a barrier's change between two metals on one substrate": "an error of 0.44 eV, against a bar of 0.40 and 0.38 for predicting no change", "work of separation": "an error in a change of 1.04 J/m², against a bar of 0.45 and 0.54 for predicting no change"}}, "known_limit": "Against measurements of liquid metals on crystals with a gap, this method's works of separation did worse than predicting no change. They are those of ideal, clean faces, and can be many times the measured ones, above all on diamond, SiC and nitrides. Our DFT code often warns that a k-mesh, which is shifted off Γ, lacks the crystal's symmetry. For 107 bulk crystals with that warning, the HSE06 gaps were within 0.1 eV of VASP's. Its effect on the slabs is untested.", "warnings": ["Nothing tests how far the two crystals would react in time, or whether this interface could be grown. Other faces, endings or oxygen contents can give very different values."], "caution": "Some of these results are doubtful; see the notes after them.", "substrate": {"formula": "InAs", "space_group": "F-43m", "lattice_lengths_A": [6.088, 6.088, 6.088], "face": "(110)", "cells_in_the_ending": 1, "outer_planes_before_relaxing": "InAs, InAs at 2.2 Å", "on_the_relaxed_bare_face": "each element's outermost atom lies at a depth of 0.0 Å for As and 0.7 Å for In", "hse06_gap_eV": 0.29, "r2scan_rvv10_gap_without_spin_orbit_coupling_eV": 0.12, "spin_orbit_coupling_included": true, "bare_ionisation_energy_eV": 5.13, "bare_electron_affinity_eV": 4.83}, "film": {"formula": "V2GaC", "space_group": "P6_3/mmc", "lattice_lengths_A": [2.912, 2.912, 12.758], "face": "(10-10)", "cells_in_the_ending": 1, "outer_planes_before_relaxing": "Ga, V₂ at 0.8 Å, C₂ at 1.7 Å, V₂Ga at 2.5 Å", "on_the_relaxed_bare_face": "each element's outermost atom lies at a depth of 0.0 Å for Ga, 0.8 Å for V and 1.3 Å for C", "note": "The lattice lengths are the unstrained crystal's, and the bare levels the strained film's.", "bare_work_function_eV": 4.36}, "fit": "2 cells of V₂GaC(10-10) on 3 of InAs(110), with [1-210] along [001], in 78.6 Å² and 146 atoms; the film is strained by +4.5% and +1.2% in the plane and −1.0% along its normal", "values": {"electron_barrier_eV": -0.43, "hole_barrier_eV": 0.73, "work_of_separation_J_per_m2": 1.03, "shortest_distance_across_A": 2.49, "interface_dipole_eV": -0.04}, "standard_errors": {"electron_barrier_eV": 0.43, "hole_barrier_eV": 0.43, "interface_dipole_eV": 0.43}, "definitions": {"electron_barrier_eV": "The substrate's conduction edge less the Fermi level.", "hole_barrier_eV": "The Fermi level less the substrate's valence edge.", "work_of_separation_J_per_m2": "The energy to part the interface into two relaxed slabs, with the film still strained.", "shortest_distance_across_A": "The shortest distance between an atom of the substrate and one of the film.", "interface_dipole_eV": "How far joining raises the film's levels against the substrate's, from where a common vacuum level puts them.", "standard_errors": "Rough allowances for tied endings, a field in a slab, charge in r²SCAN's bands or a semimetal's gap on the k-mesh. They aren't statistical, and leave out the method's own error."}, "search": ["the learned potential PET-MAD, with D3's dispersion, relaxed 32 placings, and has a work of separation of 1.11 J/m² for this one", "InAs ends, before relaxing and in one cell of its face, in InAs, InAs at 2.2 Å", "V₂GaC ends, before relaxing and in one cell of its face, in Ga, V₂ at 0.8 Å, C₂ at 1.7 Å, V₂Ga at 2.5 Å"], "other_endings": [], "bonding": "shortest distance across 2.49 Å (V–As, the film's atom first); contacts within 1.17 times their covalent radii and 0.7 Å of both atoms' shortest: V–As 5.1 per nm² at 2.49–2.71 Å, Ga–In 2.5 per nm² at 2.72–2.93 Å, V–In 7.6 per nm² at 2.84–3.33 Å", "structure": {"cell_A": [[0.0, 6.088, 0.0], [-12.914, 0.0, 0.0], [0.0, 0.0, 50.4]], "symbols": "In As In As In As In As In As In As In As In As In As In As In As In As In As In As In As In As In As In As In As In As In As In As In As In As In As In As In As In As In As In As In As In As In As Ga V V C C V V Ga V V Ga C C V V Ga V V Ga C C V V Ga V V Ga C C V V Ga V V Ga C C V V Ga Ga V V C C V V Ga V V Ga C C V V Ga V V Ga C C V V Ga V V Ga C C V V Ga V V Ga C C V V Ga", "substrate_atoms": 66, "positions_from_the_learned_potential_A": [[-8.61, 0.43, 8.05], [-6.45, 1.72, 7.32], [-6.45, 3.03, 9.63], [-8.6, 4.55, 9.75], [-8.61, 0.02, 11.9], [-6.45, 1.55, 11.85], [-6.46, 3.04, 14.02], [-8.61, 4.57, 14.02], [-4.3, 6.09, 16.17], [-6.46, 1.52, 16.17], [-6.46, 3.04, 18.33], [-4.3, 4.57, 18.33], [-8.61, 0.0, 20.48], [-6.46, 1.52, 20.48], [-6.46, 3.04, 22.63], [-8.61, 4.57, 22.63], [-8.61, 0.1, 24.65], [-6.39, 1.49, 24.76], [-6.34, 3.16, 26.75], [-8.61, 4.49, 26.66], [-8.59, 0.22, 28.46], [-6.45, 1.75, 29.03], [-4.3, 0.43, 8.05], [-2.15, 1.72, 7.32], [-2.14, 3.03, 9.63], [-4.3, 4.55, 9.75], [-4.3, 0.02, 11.9], [-2.15, 1.55, 11.85], [-2.15, 3.04, 14.02], [-4.3, 4.57, 14.02], [-0.0, 6.09, 16.17], [-2.15, 1.52, 16.17], [-2.15, 3.04, 18.33], [-0.0, 4.57, 18.33], [-4.3, 0.0, 20.48], [-2.15, 1.52, 20.48], [-2.15, 3.04, 22.63], [-4.3, 4.57, 22.63], [-4.22, 6.05, 24.8], [-2.15, 1.58, 24.86], [-2.15, 2.89, 27.17], [-4.2, 4.61, 27.05], [-4.24, 0.06, 29.25], [-2.15, 1.68, 29.55], [-12.91, 0.43, 8.05], [-10.76, 1.72, 7.32], [-10.75, 3.03, 9.63], [-12.91, 4.55, 9.75], [-12.91, 0.02, 11.9], [-10.76, 1.55, 11.85], [-10.76, 3.04, 14.02], [0.0, 4.57, 14.02], [-8.61, 6.09, 16.17], [-10.76, 1.52, 16.17], [-10.76, 3.04, 18.33], [-8.61, 4.57, 18.33], [0.0, 0.0, 20.48], [-10.76, 1.52, 20.48], [-10.76, 3.04, 22.63], [0.0, 4.57, 22.63], [-0.09, 6.05, 24.8], [-10.83, 1.49, 24.76], [-10.89, 3.16, 26.76], [-0.11, 4.62, 27.06], [-0.05, 0.06, 29.26], [-10.73, 1.74, 29.03], [-2.15, 1.57, 43.08], [-4.22, 0.04, 42.29], [-0.07, 0.05, 42.29], [-11.77, 1.57, 41.83], [-5.43, 1.56, 41.83], [-6.42, 0.04, 40.93], [-10.78, 0.04, 40.92], [-2.14, 0.04, 40.74], [-4.27, 1.56, 40.05], [-0.02, 1.57, 40.05], [-8.6, 1.57, 40.26], [-11.79, 0.05, 39.24], [-5.41, 0.04, 39.24], [-6.49, 1.56, 38.43], [-10.72, 1.57, 38.43], [-2.14, 1.57, 38.39], [-4.29, 0.04, 37.59], [-12.91, 0.04, 37.6], [-8.6, 0.05, 37.66], [-11.83, 1.57, 36.78], [-5.37, 1.56, 36.78], [-6.46, 0.04, 35.96], [-10.75, 0.04, 35.96], [-2.14, 0.05, 35.89], [-4.27, 4.61, 35.13], [-0.02, 4.61, 35.13], [-8.6, 4.63, 35.23], [-11.86, 0.05, 34.3], [-5.35, 0.05, 34.3], [-6.5, 1.57, 33.49], [-10.71, 1.56, 33.49], [-2.15, 1.54, 33.37], [-4.3, 0.03, 32.62], [-12.9, 0.03, 32.62], [-8.6, 6.01, 32.84], [-11.92, 4.59, 31.71], [-5.28, 4.6, 31.71], [-6.45, 0.07, 31.09], [-10.76, 0.07, 31.1], [-8.6, 4.47, 30.5], [-2.15, 4.61, 43.08], [-4.22, 3.09, 42.29], [-0.07, 3.09, 42.29], [-11.77, 4.61, 41.83], [-5.43, 4.61, 41.83], [-6.42, 3.09, 40.93], [-10.78, 3.09, 40.92], [-2.14, 3.09, 40.74], [-4.27, 4.61, 40.05], [-0.02, 4.61, 40.05], [-8.6, 4.61, 40.26], [-11.79, 3.09, 39.24], [-5.41, 3.09, 39.24], [-6.49, 4.61, 38.43], [-10.72, 4.61, 38.43], [-2.14, 4.61, 38.39], [-4.29, 3.09, 37.59], [-12.91, 3.09, 37.6], [-8.6, 3.09, 37.66], [-11.83, 4.61, 36.78], [-5.37, 4.61, 36.78], [-6.46, 3.09, 35.96], [-10.74, 3.09, 35.96], [-2.14, 3.08, 35.88], [-4.28, 1.56, 35.13], [-0.01, 1.56, 35.13], [-8.6, 1.56, 35.19], [-11.86, 3.08, 34.3], [-5.34, 3.08, 34.3], [-6.44, 4.62, 33.49], [-10.77, 4.61, 33.5], [-2.15, 4.63, 33.37], [-4.27, 3.09, 32.64], [-0.02, 3.09, 32.64], [-8.6, 3.23, 32.93], [-11.92, 1.57, 31.82], [-5.28, 1.57, 31.82], [-6.44, 3.06, 31.19], [-10.76, 3.06, 31.18], [-8.6, 1.65, 30.99]], "relaxed_positions_A": [[-8.61, 0.43, 8.05], [-6.45, 1.72, 7.32], [-6.45, 3.03, 9.63], [-8.6, 4.55, 9.75], [-8.61, 0.02, 11.9], [-6.45, 1.55, 11.85], [-6.46, 3.04, 14.02], [-8.61, 4.57, 14.02], [-4.3, 6.09, 16.17], [-6.46, 1.52, 16.17], [-6.46, 3.04, 18.33], [-4.3, 4.57, 18.33], [-8.61, 0.0, 20.48], [-6.46, 1.52, 20.48], [-6.46, 3.04, 22.63], [-8.61, 4.57, 22.63], [-8.61, 0.1, 24.68], [-6.38, 1.5, 24.75], [-6.32, 3.18, 26.75], [-8.61, 4.5, 26.68], [-8.59, 0.19, 28.54], [-6.5, 1.79, 29.01], [-4.3, 0.43, 8.05], [-2.15, 1.72, 7.32], [-2.14, 3.03, 9.63], [-4.3, 4.55, 9.75], [-4.3, 0.02, 11.9], [-2.15, 1.55, 11.85], [-2.15, 3.04, 14.02], [-4.3, 4.57, 14.02], [0.0, 6.09, 16.17], [-2.15, 1.52, 16.17], [-2.15, 3.04, 18.33], [0.0, 4.57, 18.33], [-4.3, 0.0, 20.48], [-2.15, 1.52, 20.48], [-2.15, 3.04, 22.63], [-4.3, 4.57, 22.63], [-4.21, 6.06, 24.83], [-2.15, 1.6, 24.86], [-2.15, 2.96, 27.17], [-4.21, 4.68, 27.09], [-4.24, 0.16, 29.32], [-2.14, 1.79, 29.55], [-12.91, 0.43, 8.05], [-10.76, 1.72, 7.32], [-10.75, 3.03, 9.63], [-12.91, 4.55, 9.75], [-12.91, 0.02, 11.9], [-10.76, 1.55, 11.85], [-10.76, 3.04, 14.02], [0.0, 4.57, 14.02], [-8.61, 6.09, 16.17], [-10.76, 1.52, 16.17], [-10.76, 3.04, 18.33], [-8.61, 4.57, 18.33], [0.0, 0.0, 20.48], [-10.76, 1.52, 20.48], [-10.76, 3.04, 22.63], [0.0, 4.57, 22.63], [-0.09, 6.06, 24.82], [-10.83, 1.5, 24.75], [-10.9, 3.18, 26.76], [-0.09, 4.68, 27.09], [-0.05, 0.16, 29.32], [-10.69, 1.78, 29.01], [-2.15, 1.53, 43.09], [-4.22, 0.01, 42.31], [-0.07, 0.01, 42.3], [-11.77, 1.53, 41.84], [-5.44, 1.53, 41.84], [-6.42, 0.0, 40.94], [-10.79, 0.01, 40.94], [-2.15, 0.01, 40.75], [-4.28, 1.53, 40.06], [-0.02, 1.53, 40.06], [-8.61, 1.53, 40.27], [-11.79, 0.01, 39.25], [-5.41, 0.01, 39.25], [-6.49, 1.53, 38.44], [-10.72, 1.53, 38.44], [-2.14, 1.53, 38.4], [-4.29, 0.01, 37.61], [-12.91, 0.01, 37.61], [-8.6, 0.01, 37.68], [-11.83, 1.53, 36.8], [-5.38, 1.53, 36.8], [-6.47, 0.01, 35.95], [-10.74, 0.01, 35.95], [-2.15, 0.01, 35.89], [-4.27, 4.57, 35.13], [-0.03, 4.57, 35.13], [-8.6, 4.6, 35.33], [-11.87, 0.01, 34.3], [-5.34, 0.01, 34.3], [-6.49, 1.53, 33.5], [-10.72, 1.53, 33.5], [-2.15, 1.52, 33.34], [-4.32, -0.0, 32.6], [-12.89, -0.0, 32.6], [-8.6, 5.94, 32.93], [-11.89, 4.56, 31.73], [-5.32, 4.56, 31.73], [-6.47, 0.03, 31.08], [-10.74, 0.03, 31.08], [-8.6, 4.39, 30.5], [-2.15, 4.57, 43.09], [-4.22, 3.05, 42.31], [-0.07, 3.05, 42.3], [-11.77, 4.57, 41.84], [-5.44, 4.57, 41.84], [-6.42, 3.05, 40.94], [-10.79, 3.05, 40.94], [-2.15, 3.05, 40.75], [-4.28, 4.57, 40.06], [-0.02, 4.57, 40.06], [-8.61, 4.58, 40.27], [-11.79, 3.05, 39.25], [-5.41, 3.05, 39.25], [-6.49, 4.57, 38.44], [-10.72, 4.57, 38.44], [-2.14, 4.57, 38.4], [-4.29, 3.05, 37.61], [-12.91, 3.05, 37.61], [-8.6, 3.05, 37.68], [-11.83, 4.57, 36.8], [-5.38, 4.57, 36.8], [-6.47, 3.05, 35.96], [-10.73, 3.05, 35.95], [-2.15, 3.05, 35.87], [-4.28, 1.52, 35.13], [-0.02, 1.53, 35.13], [-8.6, 1.51, 35.24], [-11.86, 3.04, 34.31], [-5.34, 3.04, 34.31], [-6.43, 4.57, 33.53], [-10.78, 4.57, 33.53], [-2.15, 4.58, 33.33], [-4.3, 3.06, 32.63], [0.0, 3.06, 32.63], [-8.6, 3.17, 33.06], [-11.93, 1.54, 31.78], [-5.28, 1.54, 31.78], [-6.46, 3.03, 31.18], [-10.74, 3.03, 31.17], [-8.6, 1.6, 31.11]], "largest_force_eV_per_A": 0.067}, "notes_on_the_results": {"warnings": ["r²SCAN all but closes InAs's gap, so its edges are less sure.", "The Fermi level has reached r²SCAN's own conduction band, whose carriers hold it back, so the barriers are less sure. The edges are read just behind the relaxed atoms.", "A negative barrier's size isn't reliable, since the edges were corrected after the charge had settled, and the k-mesh misses the band's extremum. It means that there is little or no barrier, and that the other is about the gap."]}, "run_times": ["structure search with the learned potential PET-MAD and D3 (146 atoms): 211 s on 16 vCPUs (AMD EPYC).", "r²SCAN+rVV10 potentials and edges of a bulk crystal in our DFT code (2 atoms): 4 s on 16 vCPUs (AMD EPYC).", "HSE06 band edges of a bulk crystal in our DFT code (2 atoms): 6 s on 16 vCPUs (AMD EPYC).", "r²SCAN+rVV10 relaxation of a slab in our DFT code, 3 runs (66 to 146 atoms): 113 to 1,377 s each on 16 vCPUs (Intel Xeon).", "r²SCAN+rVV10 single point of a slab in our DFT code (146 atoms): 422 s on 60 vCPUs (Intel Xeon).", "r²SCAN+rVV10 single point of a slab in our DFT code, 2 runs (66 to 80 atoms): 117 to 338 s each on 16 vCPUs (Intel Xeon)."]}